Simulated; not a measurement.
{"material": "R3m InSe(0001) on R-3 La₄Ti₃O₁₂(01-12)", "family": "junctions of semiconductors and insulators", "design": {"substrate": "La4Ti3O12", "film": "InSe R3m", "fit": 1}, "method": "One abrupt interface between two stoichiometric slabs in vacuum, at 0 K, with the film strained to the substrate. Indices are on the axes of each space group's standard setting. Each crystal was relaxed beforehand in r²SCAN+rVV10 in VASP. The learned potential PET-MAD ranked its faces and endings, and with D3 chose the arrangement, and but for magnetic metals and some other magnets set the film's thinning and inner displacements and each slab's far face, which DFT holds as they are. r²SCAN+rVV10 in our DFT code (PAW, 480 eV, dipole correction) relaxed up to 6 Å on each side of the interface, and the same atoms of each slab alone, for up to three pairs of endings. The values are those of the pair with the highest work of separation less the cost of its two cuts, which is the potential's less what the bare slabs gain in DFT. Band edges are those of the unstrained bulk crystals in HSE06, plus any spin–orbit shift from r²SCAN in VASP, lined up by the atoms' potentials in each slab's middle, and followed to the interface along any field there.", "check_against_measurements": {"summary": "The valence offsets were compared with published measurements on 103 pairs, whatever face was measured, and the conduction offsets on 40, many of them derived from measured gaps. They were 0.91 and 0.93 eV off (root mean square). Half of the valence offsets were within 0.38 eV, but 19 missed by over 1 eV, and the worst by 3.9 eV. Sorted afterwards, those with a face that is said to be made neutral by a partly filled plane, or with a warning of a field, did no better than predicting no change, and those with a gap of over 6 eV were about 1.2 eV off. The work and the dipole are unchecked. About a fifth of the library was added after this comparison: most of its magnets, ordered alloys and semimetals, every crystal of over 24 atoms, and those with Pr, Nd or a noble gas.", "properties": {"valence offset": {"bar": "missed, with a mean error in a change of 0.92 eV, against a bar of 0.35 and 1.76 for predicting no change", "least_change_taken_as_resolved": "0.95 eV"}, "conduction offset": {"bar": "missed, with a mean error in a change of 0.70 eV, against a bar of 0.35 and 1.42 for predicting no change", "least_change_taken_as_resolved": "0.95 eV"}}}, "known_limit": "Our DFT code often warns that a k-mesh, which is shifted off Γ, lacks the crystal's symmetry. For 107 bulk crystals with that warning, the HSE06 gaps were within 0.1 eV of VASP's. Its effect on the slabs is untested.", "warnings": ["Nothing tests how far the two crystals would react in time, or whether this interface could be grown. Other faces, endings or oxygen contents can give very different values."], "substrate": {"formula": "La4Ti3O12", "space_group": "R-3", "lattice_lengths_A": [5.55, 5.55, 26.082], "face": "(01-12)", "cells_in_the_ending": 1, "outer_planes_before_relaxing": "LaO, LaO at 0.6 Å, O₂ at 0.9 Å, TiO at 1.3 Å", "on_the_relaxed_bare_face": "each element's outermost atom lies at a depth of 0.0 Å for O, 0.2 Å for La and 1.1 Å for Ti", "hse06_gap_eV": 4.5, "r2scan_rvv10_gap_without_spin_orbit_coupling_eV": 3.38, "spin_orbit_coupling_included": true, "bare_ionisation_energy_eV": 5.39, "bare_electron_affinity_eV": 0.89}, "film": {"formula": "InSe", "space_group": "R3m", "lattice_lengths_A": [4.022, 4.022, 25.297], "face": "(0001)", "cells_in_the_ending": 1, "outer_planes_before_relaxing": "Se, In at 1.3 Å", "on_the_relaxed_bare_face": "each element's outermost atom lies at a depth of 0.0 Å for Se and 1.2 Å for In", "note": "The lattice lengths are the unstrained crystal's, and the bare levels the strained film's.", "hse06_gap_eV": 1.12, "r2scan_rvv10_gap_without_spin_orbit_coupling_eV": 0.8, "spin_orbit_coupling_included": true, "bare_ionisation_energy_eV": 5.71, "bare_electron_affinity_eV": 4.59}, "fit": "7 cells of InSe(0001) on 2 of La₄Ti₃O₁₂(01-12), with [41-50] along [20-2-1], in 102.8 Å² and 236 atoms; the film is strained by +4.3% and +0.5% in the plane and −1.6% along its normal", "values": {"valence_offset_eV": 0.03, "conduction_offset_eV": -3.34, "work_of_separation_J_per_m2": 0.34, "shortest_distance_across_A": 3.19, "interface_dipole_eV": 0.35, "alignment": "between types I and II, as the two valence edges are nearly level"}, "standard_errors": {}, "definitions": {"valence_offset_eV": "The film's valence edge less the substrate's.", "conduction_offset_eV": "The film's conduction edge less the substrate's.", "work_of_separation_J_per_m2": "The energy to part the interface into two relaxed slabs, with the film still strained.", "shortest_distance_across_A": "The shortest distance between an atom of the substrate and one of the film.", "interface_dipole_eV": "How far joining raises the film's levels against the substrate's, from where a common vacuum level puts them."}, "search": ["the learned potential PET-MAD, with D3's dispersion, relaxed 32 placings, and has a work of separation of 0.53 J/m² for this one", "La₄Ti₃O₁₂ ends, before relaxing and in one cell of its face, in LaO, LaO at 0.6 Å, O₂ at 0.9 Å, TiO at 1.3 Å", "InSe ends, before relaxing and in one cell of its face, in Se, In at 1.3 Å"], "other_endings": [], "bonding": "shortest distance across 3.19 Å (Se–La, the film's atom first); contacts within 1.17 times their covalent radii and 0.7 Å of both atoms' shortest: Se–La 4.9 per nm² at 3.19–3.77 Å", "structure": {"cell_A": [[5.55, 9.266, 0.0], [-5.55, 9.266, 0.0], [0.0, 0.0, 56.0]], "symbols": "La O O La O O Ti O O Ti O O Ti O O La O O La La O O La O O Ti O O Ti O O Ti O O La O O La La O O La O O Ti O O Ti O O Ti O O La O O La La O O La O O Ti O O Ti O O Ti O O La O O La La O O La O O Ti O O Ti O O Ti O O La O O La La O O La O O Ti O O Ti O O Ti O O La O O La La O O La O O Ti O O Ti O O Ti O O La O O La La O O La O O Ti O O Ti O O Ti O O La O O La Se In In Se Se In In Se Se In In Se Se In In Se Se In In Se Se In In Se Se In In Se Se In In Se Se In In Se Se In In Se Se In In Se Se In In Se Se In In Se Se In In Se Se In In Se Se In In Se Se In In Se Se In In Se Se In In Se Se In In Se Se In In Se", "substrate_atoms": 152, "positions_from_the_learned_potential_A": [[-0.22, 14.12, 7.43], [2.96, 5.26, 7.26], [-4.19, 9.63, 7.67], [2.85, 7.78, 7.86], [-0.25, 16.37, 7.82], [-1.47, 9.77, 8.1], [0.1, 10.66, 8.32], [1.33, 3.07, 8.17], [-1.3, 12.42, 8.7], [-2.91, 13.52, 8.87], [1.12, 5.41, 9.33], [-1.52, 14.9, 9.69], [0.01, 7.05, 9.69], [1.63, 7.98, 9.85], [0.39, 1.33, 10.13], [-2.73, 10.33, 10.15], [4.3, 8.24, 10.38], [-3.09, 12.95, 10.78], [-0.03, 3.7, 10.89], [2.78, 6.51, 11.56], [0.31, 6.5, 11.66], [-1.53, 11.25, 12.05], [0.0, 9.22, 12.27], [2.41, 8.93, 12.34], [1.17, 2.22, 12.61], [-2.77, 12.42, 12.8], [-1.23, 13.82, 12.84], [1.55, 4.75, 13.36], [0.0, 5.94, 13.48], [4.0, 7.14, 13.6], [1.23, 7.33, 14.12], [2.77, 8.73, 14.16], [-1.17, 9.67, 14.35], [-2.41, 12.22, 14.62], [0.0, 2.66, 14.69], [-4.01, 9.89, 14.94], [-0.32, 14.75, 15.35], [2.77, 5.37, 15.4], [-0.0, 17.44, 16.07], [3.1, 8.06, 16.11], [1.24, 3.66, 16.52], [-2.77, 10.89, 16.78], [-0.37, 10.59, 16.85], [-1.6, 13.14, 17.12], [-0.0, 14.08, 17.31], [1.55, 6.22, 17.35], [-1.23, 15.68, 17.87], [2.77, 7.6, 17.99], [1.23, 8.8, 18.11], [4.0, 8.99, 18.63], [0.0, 1.13, 18.67], [-3.95, 11.33, 18.86], [0.35, 4.61, 19.11], [-2.81, 13.6, 19.21], [-1.25, 11.57, 19.41], [2.45, 7.04, 19.78], [-0.01, 7.04, 19.93], [-2.75, 9.85, 20.59], [0.33, 0.57, 20.64], [-1.55, 14.57, 21.04], [-0.08, 3.21, 21.36], [-3.19, 12.21, 21.34], [1.14, 5.55, 21.61], [2.75, 6.49, 21.78], [4.28, 7.92, 21.73], [1.64, 8.13, 22.1], [-5.44, 9.28, 22.58], [-1.49, 10.38, 22.78], [-4.12, 10.47, 23.26], [-2.9, 12.12, 23.14], [-1.32, 13.04, 23.32], [3.04, 6.44, 23.62], [-0.1, 15.02, 23.7], [1.39, 3.89, 23.79], [-0.2, 17.55, 24.15], [2.96, 8.71, 24.06], [-0.22, 4.86, 7.43], [-2.58, 5.26, 7.26], [1.36, 9.63, 7.67], [-2.7, 7.78, 7.86], [-0.25, 7.11, 7.82], [4.08, 9.77, 8.1], [0.1, 1.4, 8.32], [1.33, 12.34, 8.17], [-1.3, 3.15, 8.7], [2.64, 13.52, 8.87], [1.12, 14.67, 9.33], [-1.52, 5.64, 9.69], [0.01, 16.32, 9.69], [-3.92, 7.98, 9.85], [0.39, 10.6, 10.13], [2.82, 10.33, 10.15], [-1.25, 8.24, 10.38], [2.46, 12.95, 10.78], [-0.03, 12.97, 10.89], [-2.77, 6.51, 11.56], [0.31, 15.77, 11.66], [4.02, 11.25, 12.05], [0.0, 18.49, 12.27], [-3.14, 8.93, 12.34], [1.17, 11.48, 12.61], [2.77, 12.42, 12.8], [-1.23, 4.56, 12.84], [1.55, 14.01, 13.36], [0.0, 15.21, 13.48], [-1.55, 7.14, 13.6], [-4.32, 7.33, 14.12], [-2.77, 8.73, 14.16], [4.38, 9.67, 14.35], [3.14, 12.22, 14.62], [0.0, 11.93, 14.69], [1.54, 9.89, 14.94], [-0.32, 5.48, 15.35], [-2.77, 5.37, 15.4], [-0.0, 8.17, 16.07], [-2.45, 8.06, 16.11], [1.24, 12.92, 16.52], [2.77, 10.89, 16.78], [-0.37, 1.32, 16.85], [-1.6, 3.88, 17.12], [-0.0, 4.82, 17.31], [1.55, 15.48, 17.35], [-1.23, 6.41, 17.87], [-2.77, 7.6, 17.99], [-4.32, 8.8, 18.11], [-1.55, 8.99, 18.63], [0.0, 10.39, 18.67], [1.6, 11.33, 18.86], [0.37, 13.88, 19.12], [2.76, 13.6, 19.21], [-1.25, 2.3, 19.42], [-3.1, 7.03, 19.79], [-0.01, 16.31, 19.93], [2.79, 9.85, 20.58], [0.31, 9.85, 20.66], [-1.54, 5.3, 21.08], [-0.06, 12.5, 21.34], [2.37, 12.23, 21.34], [1.11, 14.85, 21.65], [-2.81, 6.5, 21.79], [-1.26, 7.91, 21.74], [-3.88, 8.15, 22.12], [0.1, 9.26, 22.58], [4.09, 10.42, 22.73], [1.44, 10.47, 23.25], [2.64, 12.14, 23.16], [-1.34, 3.77, 23.38], [-2.5, 6.45, 23.64], [-0.09, 5.77, 23.64], [1.36, 13.17, 23.78], [-0.17, 8.25, 24.14], [-2.61, 8.7, 24.11], [3.66, 10.31, 48.74], [-0.28, 17.83, 47.52], [-0.29, 17.82, 44.73], [0.48, 7.66, 43.51], [-0.31, 17.82, 40.44], [2.89, 8.13, 39.22], [2.88, 8.12, 36.43], [-0.31, 17.81, 35.21], [2.87, 8.11, 32.14], [-1.07, 15.62, 30.97], [-3.56, 9.05, 28.19], [2.84, 8.11, 27.15], [1.28, 3.69, 48.74], [-2.66, 11.21, 47.52], [-2.67, 11.21, 44.73], [3.65, 10.31, 43.51], [-2.68, 11.2, 40.44], [0.51, 1.51, 39.22], [0.5, 1.5, 36.43], [-2.69, 11.19, 35.21], [0.49, 1.49, 32.14], [-3.46, 9.01, 30.97], [-0.22, 11.73, 28.1], [0.49, 1.47, 26.78], [-2.69, 5.01, 48.74], [-1.08, 3.27, 47.52], [-1.08, 3.26, 44.73], [-0.31, 11.63, 43.51], [-1.1, 3.26, 40.44], [2.1, 12.1, 39.22], [2.09, 12.09, 36.43], [-1.1, 3.25, 35.21], [2.07, 12.08, 32.14], [3.69, 10.34, 30.96], [1.37, 3.66, 28.06], [2.12, 12.02, 26.79], [0.49, 7.66, 48.74], [2.09, 5.91, 47.52], [2.09, 5.91, 44.73], [-2.69, 5.01, 43.51], [2.07, 5.9, 40.44], [-0.28, 5.48, 39.22], [-0.29, 5.47, 36.43], [2.07, 5.9, 35.21], [-0.31, 5.46, 32.14], [1.31, 3.71, 30.9], [-1.04, 15.54, 28.18], [-0.3, 5.45, 26.92], [-3.48, 8.98, 48.74], [-1.87, 7.24, 47.52], [-1.87, 7.23, 44.73], [-1.1, 15.6, 43.51], [-1.89, 7.23, 40.44], [1.3, 16.07, 39.22], [1.3, 16.06, 36.43], [-1.9, 7.22, 35.21], [1.28, 16.05, 32.14], [-2.66, 5.03, 30.92], [0.4, 7.68, 28.19], [1.29, 16.04, 26.9], [-0.31, 11.63, 48.74], [1.3, 9.88, 47.52], [1.3, 9.88, 44.73], [-3.48, 8.98, 43.51], [1.28, 9.87, 40.44], [-1.08, 9.45, 39.22], [-1.08, 9.44, 36.43], [1.27, 9.87, 35.21], [-1.1, 9.43, 32.14], [0.51, 7.68, 30.97], [3.74, 10.43, 28.18], [-1.18, 9.47, 27.01], [-1.1, 15.6, 48.74], [0.51, 13.85, 47.52], [0.5, 13.85, 44.73], [1.27, 3.69, 43.51], [0.49, 13.84, 40.44], [-1.87, 13.42, 39.22], [-1.87, 13.41, 36.43], [0.48, 13.84, 35.21], [-1.89, 13.4, 32.14], [-0.28, 11.66, 30.93], [-2.67, 4.96, 28.09], [-1.84, 13.42, 26.8]], "relaxed_positions_A": [[-0.22, 14.12, 7.43], [2.96, 5.26, 7.26], [-4.19, 9.63, 7.67], [2.85, 7.78, 7.86], [-0.25, 16.37, 7.82], [-1.47, 9.77, 8.1], [0.1, 10.66, 8.32], [1.33, 3.07, 8.17], [-1.3, 12.42, 8.7], [-2.91, 13.52, 8.87], [1.12, 5.41, 9.33], [-1.52, 14.9, 9.69], [0.01, 7.05, 9.69], [1.63, 7.98, 9.85], [0.39, 1.33, 10.13], [-2.73, 10.33, 10.15], [4.3, 8.24, 10.38], [-3.09, 12.95, 10.78], [-0.03, 3.7, 10.89], [2.78, 6.51, 11.56], [0.31, 6.5, 11.66], [-1.53, 11.25, 12.05], [0.0, 9.22, 12.27], [2.41, 8.93, 12.34], [1.17, 2.22, 12.61], [-2.77, 12.42, 12.8], [-1.23, 13.82, 12.84], [1.55, 4.75, 13.36], [0.0, 5.94, 13.48], [4.0, 7.14, 13.6], [1.23, 7.33, 14.12], [2.77, 8.73, 14.16], [-1.17, 9.67, 14.35], [-2.41, 12.22, 14.62], [0.0, 2.66, 14.69], [-4.01, 9.89, 14.94], [-0.32, 14.75, 15.35], [2.77, 5.37, 15.4], [0.0, 17.44, 16.07], [3.1, 8.06, 16.11], [1.24, 3.66, 16.52], [-2.77, 10.89, 16.78], [-0.37, 10.59, 16.85], [-1.6, 13.14, 17.12], [0.0, 14.08, 17.31], [1.55, 6.22, 17.35], [-1.23, 15.68, 17.87], [2.77, 7.6, 17.99], [1.23, 8.8, 18.11], [4.0, 8.99, 18.63], [0.0, 1.13, 18.67], [-3.95, 11.33, 18.86], [0.35, 4.61, 19.12], [-2.8, 13.6, 19.18], [-1.25, 11.56, 19.43], [2.47, 7.05, 19.81], [-0.0, 7.04, 19.91], [-2.76, 9.83, 20.58], [0.32, 0.56, 20.68], [-1.53, 14.56, 21.08], [-0.07, 3.2, 21.32], [-3.18, 12.22, 21.38], [1.16, 5.52, 21.61], [2.76, 6.47, 21.77], [4.29, 7.89, 21.8], [1.62, 8.11, 22.11], [-5.44, 9.29, 22.61], [-1.48, 10.39, 22.79], [-4.11, 10.45, 23.3], [-2.88, 12.14, 23.18], [-1.29, 13.03, 23.37], [3.01, 6.41, 23.64], [-0.07, 15.08, 23.59], [1.46, 3.89, 23.95], [-0.21, 17.56, 24.22], [2.94, 8.68, 24.02], [-0.22, 4.86, 7.43], [-2.58, 5.26, 7.26], [1.36, 9.63, 7.67], [-2.7, 7.78, 7.86], [-0.25, 7.11, 7.82], [4.08, 9.77, 8.1], [0.1, 1.4, 8.32], [1.33, 12.34, 8.17], [-1.3, 3.15, 8.7], [2.64, 13.52, 8.87], [1.12, 14.67, 9.33], [-1.52, 5.64, 9.69], [0.01, 16.32, 9.69], [-3.92, 7.98, 9.85], [0.39, 10.6, 10.13], [2.82, 10.33, 10.15], [-1.25, 8.24, 10.38], [2.46, 12.95, 10.78], [-0.03, 12.97, 10.89], [-2.77, 6.51, 11.56], [0.31, 15.77, 11.66], [4.02, 11.25, 12.05], [0.0, 18.49, 12.27], [-3.14, 8.93, 12.34], [1.17, 11.48, 12.61], [2.77, 12.42, 12.8], [-1.23, 4.56, 12.84], [1.55, 14.01, 13.36], [0.0, 15.21, 13.48], [-1.55, 7.14, 13.6], [-4.32, 7.33, 14.12], [-2.77, 8.73, 14.16], [4.38, 9.67, 14.35], [3.14, 12.22, 14.62], [0.0, 11.93, 14.69], [1.54, 9.89, 14.94], [-0.32, 5.48, 15.35], [-2.77, 5.37, 15.4], [0.0, 8.17, 16.07], [-2.45, 8.06, 16.11], [1.24, 12.92, 16.52], [2.77, 10.89, 16.78], [-0.37, 1.32, 16.85], [-1.6, 3.88, 17.12], [0.0, 4.82, 17.31], [1.55, 15.48, 17.35], [-1.23, 6.41, 17.87], [-2.77, 7.6, 17.99], [-4.32, 8.8, 18.11], [-1.55, 8.99, 18.63], [0.0, 10.39, 18.67], [1.6, 11.33, 18.86], [0.36, 13.88, 19.12], [2.76, 13.61, 19.18], [-1.25, 2.29, 19.43], [-3.09, 7.05, 19.81], [-0.01, 16.31, 19.91], [2.78, 9.84, 20.57], [0.3, 9.84, 20.68], [-1.52, 5.3, 21.09], [-0.06, 12.48, 21.32], [2.38, 12.24, 21.36], [1.15, 14.81, 21.62], [-2.78, 6.48, 21.78], [-1.27, 7.91, 21.79], [-3.93, 8.1, 22.16], [0.1, 9.28, 22.6], [4.08, 10.41, 22.74], [1.43, 10.47, 23.27], [2.66, 12.15, 23.17], [-1.3, 3.76, 23.39], [-2.51, 6.42, 23.64], [-0.05, 5.79, 23.59], [1.42, 13.19, 23.87], [-0.15, 8.25, 24.19], [-2.6, 8.66, 24.06], [3.65, 10.31, 48.7], [-0.29, 17.83, 47.48], [-0.3, 17.83, 44.69], [0.47, 7.67, 43.47], [-0.31, 17.82, 40.4], [2.88, 8.13, 39.18], [2.87, 8.12, 36.39], [-0.32, 17.81, 35.17], [2.86, 8.12, 32.1], [-1.08, 15.62, 30.91], [-3.56, 9.07, 28.15], [2.84, 8.13, 27.16], [1.27, 3.7, 48.7], [-2.67, 11.21, 47.48], [-2.68, 11.21, 44.69], [3.64, 10.31, 43.47], [-2.69, 11.2, 40.4], [0.5, 1.51, 39.18], [0.5, 1.51, 36.39], [-2.7, 11.2, 35.17], [0.48, 1.5, 32.1], [-3.47, 9.01, 30.92], [-0.26, 11.75, 28.06], [0.47, 1.5, 26.77], [-2.69, 5.02, 48.7], [-1.08, 3.27, 47.48], [-1.09, 3.27, 44.69], [-0.32, 11.64, 43.47], [-1.11, 3.26, 40.4], [2.09, 12.1, 39.18], [2.08, 12.09, 36.39], [-1.11, 3.25, 35.17], [2.06, 12.09, 32.1], [3.68, 10.35, 30.91], [1.35, 3.68, 28.01], [2.09, 12.06, 26.79], [0.48, 7.67, 48.7], [2.09, 5.92, 47.48], [2.08, 5.92, 44.69], [-2.7, 5.02, 43.47], [2.06, 5.91, 40.4], [-0.29, 5.48, 39.18], [-0.3, 5.48, 36.39], [2.06, 5.9, 35.17], [-0.31, 5.47, 32.1], [1.3, 3.72, 30.84], [-1.05, 15.55, 28.13], [-0.31, 5.47, 26.93], [-3.49, 8.99, 48.7], [-1.88, 7.24, 47.48], [-1.88, 7.24, 44.69], [-1.11, 15.61, 43.47], [-1.9, 7.23, 40.4], [1.3, 16.07, 39.18], [1.29, 16.07, 36.39], [-1.91, 7.23, 35.17], [1.27, 16.06, 32.1], [-2.67, 5.04, 30.87], [0.4, 7.7, 28.15], [1.28, 16.07, 26.88], [-0.31, 11.64, 48.7], [1.29, 9.89, 47.48], [1.29, 9.89, 44.69], [-3.49, 8.99, 43.47], [1.27, 9.88, 40.4], [-1.08, 9.46, 39.18], [-1.09, 9.45, 36.39], [1.27, 9.87, 35.17], [-1.11, 9.44, 32.1], [0.49, 7.69, 30.92], [3.72, 10.45, 28.13], [-1.18, 9.49, 26.99], [-1.11, 15.61, 48.7], [0.5, 13.86, 47.48], [0.5, 13.86, 44.69], [1.27, 3.7, 43.47], [0.48, 13.85, 40.4], [-1.88, 13.43, 39.18], [-1.88, 13.42, 36.39], [0.47, 13.84, 35.17], [-1.9, 13.41, 32.1], [-0.28, 11.67, 30.87], [-2.7, 5.0, 28.05], [-1.86, 13.44, 26.77]], "largest_force_eV_per_A": 0.058}, "run_times": ["structure search with the learned potential PET-MAD and D3 (236 atoms): 500 s on 16 vCPUs (AMD EPYC).", "r²SCAN+rVV10 potentials and edges of a bulk crystal in our DFT code, 2 runs (4 to 19 atoms): 8 s each on 16 vCPUs (AMD EPYC, Intel Xeon).", "HSE06 band edges of a bulk crystal in our DFT code (19 atoms): 15 s on 60 vCPUs (AMD EPYC).", "HSE06 band edges of a bulk crystal in our DFT code (4 atoms): 13 s on 16 vCPUs (AMD EPYC).", "r²SCAN+rVV10 relaxation of a slab in our DFT code, 3 runs (84 to 236 atoms): 46 to 1,731 s each on 16 vCPUs (AMD EPYC, Intel Xeon).", "r²SCAN+rVV10 single point of a slab in our DFT code, 3 runs (84 to 236 atoms): 55 to 1,085 s each on 16 vCPUs (AMD EPYC, Intel Xeon)."]}